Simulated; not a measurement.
{"reaction": "HF + Si(OH)3(Si(OH)3) → SiH(OH)3 + SiF(OH)3", "site": "Si(OH)3(Si(OH)3) stands for an oxygen vacancy, which is an Si–Si bond. The surface is silica.", "what": "Exchange. It breaks H–F and Si–Si, and makes H–Si and Si–F.", "about": "In area-selective deposition, unwanted growth often starts at a few sites or flaws of the surface that should stay bare. This is one first reaction at such a site, of a precursor, a fragment of one, an inhibitor, a co-reactant or a by-product. The second reactant is a small molecule that stands for one site of a surface, and its other groups only cap the bonds that would go on into the solid. It's free in the gas, so it lacks the solid's stiffness, crowding and neighbouring sites, and a cap that bends round and binds can set a value or a trend. Each molecule is taken as a monomer, though some dimerise, as many of Al's do. The entropies and rates are those of two free molecules, so they don't give a chance of sticking to a surface. The reaction was listed by rule, so the same pair may react faster in another way, and its molecules may never have been made. A complex may be held by a cap, and needn't be the lowest. Formulas show which atoms were joined at the start, and no multiple bonds.", "method": {"program": "PySCF 2.15.1, in Gaussian basis sets with density fitting. Elements beyond Kr have scalar-relativistic core potentials, and lighter ones no relativity.", "search": "The learned potential OrbMol-v2 searched each molecule's shapes, conformers and spins. It sought the path from random guesses with the bonds half made, and by drawing the free molecules together, and followed each saddle down on both sides. Isomers of one complex are taken to interconvert freely.", "structures": "The lowest few forms of each molecule and the lowest path's saddles were relaxed in ωB97X-D3(BJ), in def2-TZVP with def2-SVP on C and H. So were that path's intermediates, and the reactants' complex and the deepest one where the potential binds them by over 34 kJ/mol, in one whole spin. That functional also gave the harmonic vibrations (by finite differences), the dipoles, the Mayer bond orders and the Hirshfeld charges, whose free atoms are spherical, spin-restricted Hartree–Fock ones.", "energies": "Single points on those structures in def2-TZVPD, with no counterpoise correction. ωB97M-V is the main method, and each molecule has the spin that is lowest in it. Open shells are unrestricted, and so is a singlet saddle, pair's complex or molecule with a partly filled d shell, where ωB97X-D3(BJ) finds that lower. Those states were tested for stability only in that functional, from which the others start. The d⁰ molecules of Cr, Ru and Os were tested too, unless a doubt says otherwise, but are taken as open shells only where all four functionals prefer that by 8 kJ/mol or more, since exact exchange favours it. Other singlet molecules are restricted and untested. r²SCAN has no exact exchange, and usually puts barriers too low. Spin–orbit coupling is left out, but for the levels of free O, OH and halogen atoms, which are from separate first-order PBE0 runs in our DFT code.", "CCSD(T)": "On restricted Hartree–Fock orbitals with a frozen core, in def2-TZVPP, plus MP2's change on going to def2-QZVPP. It isn't extrapolated to a complete basis. Transition metals' outer s and p shells, and the d shells of Ga to Br and In to I, are correlated in these valence bases with no counterpoise correction, which overbinds their saddles and complexes (by up to 26 kJ/mol, or 39%, in a few tests in MP2).", "thermal_terms": "Ideal gases at 1 bar, of rigid rotors with unscaled harmonic vibrations, each in one conformer. The entropy of modes under about 100 cm⁻¹ is damped by Grimme's formula. All the methods share these terms.", "rates": "Transition-state theory from the free reactants over each saddle, with Eckart's tunnelling. That is in series with their meeting, as hard spheres 5 Å across, and with the products' parting, by detailed balance with such a meeting (or for a single product, with its falling apart at kT/h). They're forward rates, in the limit of high pressure, with any complex in a steady state. An error of 10 kJ/mol changes one eightfold at 300 °C. The shared entropies' error can be tenfold too, and isn't in the spread."}, "known_errors": ["Against measurements on small molecules, ωB97M-V missed three of our five marks. Its reaction enthalpies are off by 7 kJ/mol on average (8%) in 27 cases with no transition metal, which passed, and by 20 (24%) in 14 with one, which missed. Its 16 rates of abstraction are off threefold on average, which passed. Its 12 other rates are off twentyfold, and their changes between like cases by 106%, which missed. The worst are its only two of transition metals: Ti(NMe2)4 with NH3 is ten million times too slow, for no known reason, and Fe(CO)4 with H2, which changes spin, 20,000 times too fast. Its 20 activation energies are off by 7 kJ/mol (42%), which missed. In that order CCSD(T), which lacks that Ti case, is off by 6%, 16%, elevenfold, eightfold and 21%. Four more cases have no calculated rate. Nearly all the rates are of silanes and germanes, and none is of Mo, W, Ru, Rh or Ir, nor of an exchange between centres, a silylation, an addition to an oxo or a transfer of O.", "In 47 random cases with a rate, most of them small, a separate search from other random starts gave one over ten times higher in 1 (2%), by 300,000 times, and over ten times lower in 2.", "DFT refines only the potential's lowest saddle for a stage, unless that fails. ", "No site's model was checked against a measurement on a surface. So a small difference between two sites may be chance."], "molecules": {"HF": {"spin": "singlet", "reacting_bonds": ["H–F 0.93 Å, order 0.97"], "dipole_D": 1.9, "symmetry_number": 1}, "Si(OH)3(Si(OH)3)": {"spin": "singlet", "reacting_bonds": ["Si–Si 2.32 Å, order 0.88"], "charges_e": ["Si +0.42"], "dipole_D": 0.12, "symmetry_number": 2}, "SiH(OH)3": {"spin": "singlet", "reacting_bonds": ["H–Si 1.48 Å, order 0.96"], "dipole_D": 1.63, "symmetry_number": 1}, "SiF(OH)3": {"spin": "singlet", "reacting_bonds": ["Si–F 1.59 Å, order 1.14"], "charges_e": ["Si +0.59"], "dipole_D": 2.12, "symmetry_number": 1}}, "reaction_enthalpy_at_298_K_kJ_mol": {"ωB97M-V": -179.3, "PW6B95-D3(BJ)": -173.1, "PBE0-D3(BJ)": -160.0, "r²SCAN-D4": -177.8, "CCSD(T)": -179.9, "range": "19.9 kJ/mol, 11% of their mean size", "signs": "agree"}, "of_which_zero_point_kJ_mol": 1.8, "reaction_entropy_at_298_K_J_mol_K": 41.8, "ωB97M-V_reaction_free_energy_at_1_bar_kJ_mol": {"100 °C": -195.5, "200 °C": -200.3, "300 °C": -205.1, "400 °C": -209.9}, "paths": [{"whole_spin": "singlet", "tries": 224, "path": "The lowest found. A lower one may exist.", "stages": [{"imaginary_mode_cm-1": "1053i", "enthalpy_over_the_free_reactants_at_298_K_kJ_mol": {"ωB97M-V": 98.9, "PW6B95-D3(BJ)": 97.6, "PBE0-D3(BJ)": 94.1, "r²SCAN-D4": 73.4, "CCSD(T)": 115.5, "range": "42.1 kJ/mol, 44% of their mean size", "signs": "agree"}, "of_which_zero_point_kJ_mol": 1.8, "entropy_at_298_K_J_mol_K": -154.3, "parting": ["H–F 1.22 Å, order 0.35", "Si–Si 2.53 Å, order 0.52"], "forming": ["H–Si 1.81 Å, order 0.36", "Si–F 2.17 Å, order 0.35"], "other_bonds_between_the_two": ["H–Si 1.73 Å, order 0.27"], "charge_on_the_first_reactants_atoms_e": -0.2, "structure_Å": "F 0.00 0.00 0.00; H -0.09 0.92 -0.79; O -1.81 1.57 1.07; H -1.16 1.10 1.61; Si -1.79 1.12 -0.49; O -2.40 -0.29 -1.01; H -1.84 -1.06 -0.82; O -2.74 2.28 -1.18; H -3.07 2.06 -2.06; Si -0.10 2.32 -1.94; O 1.50 2.10 -2.22; H 2.12 2.53 -1.63; O -0.87 2.02 -3.35; H -0.32 1.98 -4.14; O -0.28 3.82 -1.31; H -1.17 4.04 -1.03"}], "lowest_complexes_found": [{"what": "the products' complex", "enthalpy_over_the_free_reactants_at_298_K_kJ_mol": {"ωB97M-V": -222.2, "PW6B95-D3(BJ)": -213.5, "PBE0-D3(BJ)": -206.1, "r²SCAN-D4": -223.8, "range": "17.7 kJ/mol, 8% of their mean size", "signs": "agree"}, "entropy_at_298_K_J_mol_K": -135.6, "parting": ["H–F 5.68 Å, order 0.00", "Si–Si 4.51 Å, order 0.00"], "forming": ["H–Si 1.48 Å, order 0.96", "Si–F 1.59 Å, order 1.14"], "charge_on_the_first_reactants_atoms_e": -0.28}, {"what": "the reactants' complex", "enthalpy_over_the_free_reactants_at_298_K_kJ_mol": {"ωB97M-V": -47.0, "PW6B95-D3(BJ)": -44.8, "PBE0-D3(BJ)": -50.2, "r²SCAN-D4": -52.4, "range": "7.6 kJ/mol, 16% of their mean size", "signs": "agree"}, "entropy_at_298_K_J_mol_K": -132.0, "parting": ["H–F 0.96 Å, order 0.88", "Si–Si 2.33 Å, order 0.87"], "forming": ["H–Si 2.84 Å, order 0.00", "Si–F 3.54 Å, order 0.02"], "other_bonds_between_the_two": ["H–O 1.58 Å, order 0.12"], "charge_on_the_first_reactants_atoms_e": -0.07}]}], "rates": {"°C": [100, 200, 300, 400], "log10_rate_constant_cm3_per_molecule_and_s": {"ωB97M-V": [-28.0, -25.0, -23.0, -21.6], "PW6B95-D3(BJ)": [-27.8, -24.8, -22.9, -21.5], "PBE0-D3(BJ)": [-27.3, -24.4, -22.5, -21.2], "r²SCAN-D4": [-24.4, -22.2, -20.7, -19.6], "CCSD(T)": [-30.3, -26.8, -24.5, -22.8], "range": [5.9, 4.6, 3.8, 3.2]}, "ωB97M-V_log10_chance_per_collision": [-18.7, -15.7, -13.8, -12.4], "ωB97M-V_limited_at_300_°C_by": "a saddle", "ωB97M-V_tunnelling_factor_at_the_highest_saddle": [2.2, 1.6, 1.4, 1.3]}, "run_times": ["search over shapes, conformers and spins, with the learned potential OrbMol-v2, 4 runs (2 to 14 atoms): 12 to 56 s each on 4 vCPUs (AMD EPYC, Intel Xeon).", "ωB97X-D3(BJ) relaxations and vibrations, and single points in four functionals, in PySCF, 2 runs (2 to 8 atoms): 10 to 155 s each on 4 vCPUs (AMD EPYC, Intel Xeon).", "ωB97X-D3(BJ) relaxations and vibrations, and single points in four functionals, in PySCF, 2 runs (8 to 14 atoms): 162 to 511 s each on 8 vCPUs (AMD EPYC).", "search for a reaction's path, with the learned potential OrbMol-v2, 2 runs (16 atoms): 526 to 547 s each on 16 vCPUs (AMD EPYC).", "ωB97X-D3(BJ) saddle search and vibrations, and single points in four functionals, in PySCF (16 atoms): 752 s on 16 vCPUs (AMD EPYC).", "ωB97X-D3(BJ) relaxation of a complex, its vibrations, and single points in four functionals, in PySCF, 2 runs (16 atoms): 813 to 1,002 s each on 16 vCPUs (AMD EPYC).", "CCSD(T) in a triple-zeta basis, and MP2 in that and a quadruple-zeta one, in PySCF (16 atoms): 3,994 s on 32 vCPUs (AMD EPYC).", "CCSD(T) in a triple-zeta basis, and MP2 in that and a quadruple-zeta one, in PySCF (2 atoms): 4 s on 4 vCPUs (AMD EPYC).", "CCSD(T) in a triple-zeta basis, and MP2 in that and a quadruple-zeta one, in PySCF (14 atoms): 1,543 s on 16 vCPUs (AMD EPYC).", "CCSD(T) in a triple-zeta basis, and MP2 in that and a quadruple-zeta one, in PySCF, 2 runs (8 atoms): 144 to 165 s each on 8 vCPUs (AMD EPYC)."]}